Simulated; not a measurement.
{"formula": "WRu4Al3", "space_group": "I4/mmm", "property": "orbital make-up of the electronic states", "method": {"name": "r²SCAN, with Löwdin's projections of the states", "program": "our DFT code", "known_error": "In our tests on 61 crystals, our DFT code and VASP agreed within 0.05 eV on a centre and 1 point on a share nine times in ten, but another choice of orbitals often changes a share by 10 to 60% of itself, and typically moves a centre by 0.1 eV, or by 0.3 for an early metal's d and 0.7 for a metal's p."}, "notes": ["Our DFT code projects the states on free atoms' orbitals, made orthogonal by Löwdin's method, and our own script averages over energy, so counts and shares are approximate.", "A shell's centre is the mean energy of the middle 80% of its filled states, over all its element's atoms, and its marks are the means around their 10% and 90% points. Its count includes its share of the bonds, so a formally empty shell has one too.", "Energies are from the Fermi level, and states are counted down to −12 eV, or −17 for W 5d and Al 3p. A shell may have gaps between its marks, so its centre is a mean and needn't be a level. Weight in a distant band can pull a mark far out, and the centre too.", "Densities of states are of both spins, and are converged to about 5%, except beside narrow peaks and in dips. Those at the Fermi level are averaged over about 0.1 eV, so beside a steep edge they take in its tail.", "The rest of the states lies in shells that aren't named, such as most elements' outer s, or in no orbital, as between the atoms. Most metals' empty p shells aren't projected on, so their neighbours' counts and shares take in part of that weight.", "These states are calculated without spin–orbit coupling, which would split W 5d."], "values": {"filled_shells": {"W 5d": {"electrons_per_atom": 4.5, "centre_eV": -3.74, "lower_mark_eV": -5.7, "upper_mark_eV": -1.7}, "Ru 4d": {"electrons_per_atom": 7.5, "centre_eV": -2.57, "lower_mark_eV": -5.1, "upper_mark_eV": -0.7}, "Al 3p": {"electrons_per_atom": 2.1, "centre_eV": -3.81, "lower_mark_eV": -7.0, "upper_mark_eV": -1.1}}, "states_at_the_fermi_level_per_eV_per_atom": 0.26, "mean_states_per_eV_per_atom_in_ranges_from_the_fermi_level": {"−1.5 to 0 eV": 0.92, "−0.3 to 0 eV": 0.46, "0 to 0.3 eV": 0.2, "0 to 1.5 eV": 0.23}, "shares_at_the_fermi_level_percent": {"Ru 4d": 65, "W 5d": 13, "Al 3p": 12, "the rest": 10}, "states_at_the_fermi_level_per_eV_per_atom_of_its_element": {"W 5d": 0.27, "Ru 4d": 0.34, "Al 3p": 0.088}}, "structure": {"cell": {"a": 4.262, "c": 12.036}, "sites": [["W", "2a", 0, 0, 0], ["Ru", "8g", 0, 0.5, 0.1256], ["Al", "2b", 0, 0, 0.5], ["Al", "4e", 0, 0, 0.2524]], "relaxed_in": "r²SCAN", "starting_structure": "a guess, made by putting other elements into another crystal's structure, and relaxing or resizing it with learned potentials"}, "ground_state": {"method": "r²SCAN", "program": "our DFT code", "energy_above_hull_meV_per_atom": 0, "magnetic_order": "none"}, "notes_on_the_results": {"notes": ["Within 1.5 eV of the Fermi level the density of states, per eV and atom and averaged over about 0.1 eV, is highest (1.37) at −1.35 eV. It stays above half of that from −2.63 to −0.28 eV, which reaches beyond those 1.5 eV. Within 1.5 eV of the Fermi level it is lowest (0.084) at +0.70 eV."]}, "run_times": {"this_property": ["Our DFT code, r²SCAN single point with density of states (8 atoms, 9×9×9 k-mesh, 16×16×16 k-mesh for the density of states): 13 s on 16 vCPUs (AMD EPYC)."]}}